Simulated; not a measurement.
{"series": "Ordered monolayers: R = 12,12,12-trifluorododecyl; bare Al(111); 4.15 molecules per nm²", "what_changes": "the head", "about": "These values are gathered from the members' own records, and the series may have further members that aren't given here. A pair of members is compared in the methods that have both. The methods disagree on it if two put it in opposite orders, each by more than any stated margin, and it's otherwise too close to tell if one is within that margin. Signs are counted likewise. A percentage is null where the mean size is within the margin. Agreement between methods doesn't show that they're right.", "quantities": [{"quantity": "the energy of the equation, per molecule, in eV", "methods_and_checks": ["Plane-wave PAW DFT in VASP 6.6.1, at 0 K with no vibrations. rev-vdW-DF2 relaxed the structures, and r²SCAN+rVV10, optB88-vdW and BEEF-vdW are single points on those. This slab is thin: in single points with six more planes, three layers bound 0.05 to 0.14 eV (3 to 4%) more weakly, and their changes of work function were up to 0.1 eV (8%) more negative. These calculations missed our marks against measured monolayers, as their changes of work function are off by 69 to 87%, mostly too negative, and their energies are unchecked. A second, harder search of 55 random layers found a packing over 0.1 eV lower for 3 of them, by up to 0.3 eV (16%). It moved their changes of work function, which depend strongly on the packing, by about 0.14 eV (12%) on average, and by up to 1.6 eV."], "members": [{"member": "R–COOH → RCOO* + ½ H₂", "rev-vdW-DF2": -2.76, "r²SCAN+rVV10": -2.78, "optB88-vdW": -3.33, "BEEF-vdW": -2.5}, {"member": "R–PO(OH)₂ → RPO₃H* + ½ H₂", "rev-vdW-DF2": -3.45, "r²SCAN+rVV10": -3.46, "optB88-vdW": -4.06, "BEEF-vdW": -3.03}, {"member": "R–SH → RS* + ½ H₂", "rev-vdW-DF2": -2.18, "r²SCAN+rVV10": -2.13, "optB88-vdW": -2.64, "BEEF-vdW": -1.89}], "agreement": {"margin": 0.1, "all methods": {"on_each_member's_sign": {"agree": 3, "disagree": 0}, "on_each_pair's_order": {"agree": 3, "disagree": 0}}, "r²SCAN+rVV10 against rev-vdW-DF2": {"on_each_member's_sign": {"agree": 3, "disagree": 0}, "on_each_pair's_order": {"agree": 3, "disagree": 0}, "mean_difference": 0.00667, "mean_absolute_difference_as_percent_of_the_mean_size": 1.0, "mean_absolute_difference_in_changes_between_members_as_percent_of_their_mean_size": 5.5}, "optB88-vdW against rev-vdW-DF2": {"on_each_member's_sign": {"agree": 3, "disagree": 0}, "on_each_pair's_order": {"agree": 3, "disagree": 0}, "mean_difference": -0.547, "mean_absolute_difference_as_percent_of_the_mean_size": 19.5, "mean_absolute_difference_in_changes_between_members_as_percent_of_their_mean_size": 11.8}, "BEEF-vdW against rev-vdW-DF2": {"on_each_member's_sign": {"agree": 3, "disagree": 0}, "on_each_pair's_order": {"agree": 3, "disagree": 0}, "mean_difference": 0.323, "mean_absolute_difference_as_percent_of_the_mean_size": 11.6, "mean_absolute_difference_in_changes_between_members_as_percent_of_their_mean_size": 12.6}}}, {"quantity": "the change of work function, in eV", "methods_and_checks": ["Plane-wave PAW DFT in VASP 6.6.1, at 0 K with no vibrations. rev-vdW-DF2 relaxed the structures, and r²SCAN+rVV10, optB88-vdW and BEEF-vdW are single points on those. This slab is thin: in single points with six more planes, three layers bound 0.05 to 0.14 eV (3 to 4%) more weakly, and their changes of work function were up to 0.1 eV (8%) more negative. These calculations missed our marks against measured monolayers, as their changes of work function are off by 69 to 87%, mostly too negative, and their energies are unchecked. A second, harder search of 55 random layers found a packing over 0.1 eV lower for 3 of them, by up to 0.3 eV (16%). It moved their changes of work function, which depend strongly on the packing, by about 0.14 eV (12%) on average, and by up to 1.6 eV."], "members": [{"member": "R–COOH → RCOO* + ½ H₂", "rev-vdW-DF2": -0.27, "r²SCAN+rVV10": -0.4, "optB88-vdW": -0.22, "BEEF-vdW": -0.18}, {"member": "R–PO(OH)₂ → RPO₃H* + ½ H₂", "rev-vdW-DF2": -0.28, "r²SCAN+rVV10": -0.39, "optB88-vdW": -0.24, "BEEF-vdW": -0.2}, {"member": "R–SH → RS* + ½ H₂", "rev-vdW-DF2": 0.89, "r²SCAN+rVV10": 0.82, "optB88-vdW": 0.95, "BEEF-vdW": 0.99}], "agreement": {"margin": 0.3, "all methods": {"on_each_member's_sign": {"agree": 1, "disagree": 0, "too_close_to_tell": 2}, "on_each_pair's_order": {"agree": 2, "disagree": 0, "too_close_to_tell": 1}}, "r²SCAN+rVV10 against rev-vdW-DF2": {"on_each_member's_sign": {"agree": 1, "disagree": 0, "too_close_to_tell": 2}, "on_each_pair's_order": {"agree": 2, "disagree": 0, "too_close_to_tell": 1}, "mean_difference": -0.103, "mean_absolute_difference_as_percent_of_the_mean_size": 21.5, "mean_absolute_difference_in_changes_between_members_as_percent_of_their_mean_size": 5.1}, "optB88-vdW against rev-vdW-DF2": {"on_each_member's_sign": {"agree": 1, "disagree": 0, "too_close_to_tell": 2}, "on_each_pair's_order": {"agree": 2, "disagree": 0, "too_close_to_tell": 1}, "mean_difference": 0.05, "mean_absolute_difference_as_percent_of_the_mean_size": 10.4, "mean_absolute_difference_in_changes_between_members_as_percent_of_their_mean_size": 1.7}, "BEEF-vdW against rev-vdW-DF2": {"on_each_member's_sign": {"agree": 1, "disagree": 0, "too_close_to_tell": 2}, "on_each_pair's_order": {"agree": 2, "disagree": 0, "too_close_to_tell": 1}, "mean_difference": 0.09, "mean_absolute_difference_as_percent_of_the_mean_size": 18.8, "mean_absolute_difference_in_changes_between_members_as_percent_of_their_mean_size": 1.7}}}]}